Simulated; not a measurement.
{"series": "A free film of a compound in the phase rutile (P4₂/mnm) with (110) faces, 4 layers of cations thick, in a 2×1 cell, at its crystal's own lattice, with 4 × (HF taken up) on each face of the cell", "what_changes": "the compound", "about": "These values are gathered from the members' own records, and the series may have further members that aren't given here. A pair of members is compared in the methods that have both. The methods disagree on it if two put it in opposite orders, each by more than any stated margin, and it's otherwise too close to tell if one is within that margin. Signs are counted likewise. A percentage is null where the mean size is within the margin. Agreement between methods doesn't show that they're right.", "quantities": [{"quantity": "the mean surface energy of its two faces, against free HF at 0 K, in J/m²", "methods_and_checks": ["Single points, in VASP unless another code is named, on r²SCAN+rVV10 structures that the learned potential PET-MAD searched, at 0 K with static nuclei. One-shot HSE06 is HSE06's energy and levels on r²SCAN+rVV10's orbitals, without self-consistency. It hasn't been checked against measurements. A search with twice the effort, from another seed, found a lower form, by over 0.02 J/m², in 3 of 34 films with an ending or moved ions that keep their phase. The largest gain was 0.09 J/m², or 8% of their mean surface energy. The records give the forms so found, but a film with no such start may have missed as much."], "members": [{"member": "TiO2", "note": "Some of its molecules are on no cation, and its levels depend on how those are turned, so they aren't compared.", "r²SCAN+rVV10": -0.914, "r²SCAN": -0.988, "PBEsol": -1.023, "LDA": -1.269, "one-shot HSE06": -0.877}, {"member": "SnO2", "note": "Some of its molecules are on no cation, and its levels depend on how those are turned, so they aren't compared.", "r²SCAN+rVV10": -0.667, "r²SCAN": -0.721, "PBEsol": -0.743, "LDA": -1.012, "one-shot HSE06": -0.61}, {"member": "GeO2", "note": "Some of its molecules are on no cation, and its levels depend on how those are turned, so they aren't compared.", "r²SCAN+rVV10": -0.788, "r²SCAN": -0.836, "PBEsol": -0.851, "LDA": -1.228, "one-shot HSE06": -0.671}], "agreement": {"margin": 0.02, "all methods": {"on_each_member's_sign": {"agree": 3, "disagree": 0}, "on_each_pair's_order": {"agree": 3, "disagree": 0}}, "r²SCAN against r²SCAN+rVV10": {"on_each_member's_sign": {"agree": 3, "disagree": 0}, "on_each_pair's_order": {"agree": 3, "disagree": 0}, "mean_difference": -0.0587, "mean_absolute_difference_as_percent_of_the_mean_size": 7.4, "mean_absolute_difference_in_changes_between_members_as_percent_of_their_mean_size": 10.5}, "PBEsol against r²SCAN+rVV10": {"on_each_member's_sign": {"agree": 3, "disagree": 0}, "on_each_pair's_order": {"agree": 3, "disagree": 0}, "mean_difference": -0.0827, "mean_absolute_difference_as_percent_of_the_mean_size": 10.5, "mean_absolute_difference_in_changes_between_members_as_percent_of_their_mean_size": 18.6}, "LDA against r²SCAN+rVV10": {"on_each_member's_sign": {"agree": 3, "disagree": 0}, "on_each_pair's_order": {"agree": 3, "disagree": 0}, "mean_difference": -0.38, "mean_absolute_difference_as_percent_of_the_mean_size": 48.1, "mean_absolute_difference_in_changes_between_members_as_percent_of_their_mean_size": 38.5}, "one-shot HSE06 against r²SCAN+rVV10": {"on_each_member's_sign": {"agree": 3, "disagree": 0}, "on_each_pair's_order": {"agree": 3, "disagree": 0}, "mean_difference": 0.0703, "mean_absolute_difference_as_percent_of_the_mean_size": 8.9, "mean_absolute_difference_in_changes_between_members_as_percent_of_their_mean_size": 32.4}}}, {"quantity": "the film's energy over the compound's usual crystal, against free HF at 0 K, in meV per cation", "methods_and_checks": ["Single points, in VASP unless another code is named, on r²SCAN+rVV10 structures that the learned potential PET-MAD searched, at 0 K with static nuclei. One-shot HSE06 is HSE06's energy and levels on r²SCAN+rVV10's orbitals, without self-consistency. It hasn't been checked against measurements. A search with twice the effort, from another seed, found a lower form, by over 0.02 J/m², in 3 of 34 films with an ending or moved ions that keep their phase. The largest gain was 0.09 J/m², or 8% of their mean surface energy. The records give the forms so found, but a film with no such start may have missed as much."], "members": [{"member": "TiO2", "note": "Some of its molecules are on no cation, and its levels depend on how those are turned, so they aren't compared.", "r²SCAN+rVV10": -272.8, "r²SCAN": -294.8, "PBEsol": -305.2, "LDA": -378.9, "one-shot HSE06": -261.8}, {"member": "SnO2", "note": "Some of its molecules are on no cation, and its levels depend on how those are turned, so they aren't compared.", "r²SCAN+rVV10": -223.7, "r²SCAN": -241.9, "PBEsol": -249.0, "LDA": -339.3, "one-shot HSE06": -204.6}, {"member": "GeO2", "note": "Some of its molecules are on no cation, and its levels depend on how those are turned, so they aren't compared.", "r²SCAN+rVV10": -220.2, "r²SCAN": -233.5, "PBEsol": -237.7, "LDA": -343.0, "one-shot HSE06": -187.3}], "agreement": {"margin": 3.0, "all methods": {"on_each_member's_sign": {"agree": 3, "disagree": 0}, "on_each_pair's_order": {"agree": 2, "disagree": 1}}, "r²SCAN against r²SCAN+rVV10": {"on_each_member's_sign": {"agree": 3, "disagree": 0}, "on_each_pair's_order": {"agree": 3, "disagree": 0}, "mean_difference": -17.8, "mean_absolute_difference_as_percent_of_the_mean_size": 7.5, "mean_absolute_difference_in_changes_between_members_as_percent_of_their_mean_size": 16.5}, "PBEsol against r²SCAN+rVV10": {"on_each_member's_sign": {"agree": 3, "disagree": 0}, "on_each_pair's_order": {"agree": 3, "disagree": 0}, "mean_difference": -25.1, "mean_absolute_difference_as_percent_of_the_mean_size": 10.5, "mean_absolute_difference_in_changes_between_members_as_percent_of_their_mean_size": 28.3}, "LDA against r²SCAN+rVV10": {"on_each_member's_sign": {"agree": 3, "disagree": 0}, "on_each_pair's_order": {"agree": 2, "disagree": 1}, "mean_difference": -115.0, "mean_absolute_difference_as_percent_of_the_mean_size": 48.1, "mean_absolute_difference_in_changes_between_members_as_percent_of_their_mean_size": 31.7}, "one-shot HSE06 against r²SCAN+rVV10": {"on_each_member's_sign": {"agree": 3, "disagree": 0}, "on_each_pair's_order": {"agree": 3, "disagree": 0}, "mean_difference": 21.0, "mean_absolute_difference_as_percent_of_the_mean_size": 8.8, "mean_absolute_difference_in_changes_between_members_as_percent_of_their_mean_size": 41.6}}}, {"quantity": "the energy of the change from the bare film, against free HF at 0 K, in eV for each (HF taken up)", "methods_and_checks": ["Single points, in VASP unless another code is named, on r²SCAN+rVV10 structures that the learned potential PET-MAD searched, at 0 K with static nuclei. One-shot HSE06 is HSE06's energy and levels on r²SCAN+rVV10's orbitals, without self-consistency. It hasn't been checked against measurements. A search with twice the effort, from another seed, found a lower form, by over 0.02 J/m², in 3 of 34 films with an ending or moved ions that keep their phase. The largest gain was 0.09 J/m², or 8% of their mean surface energy. The records give the forms so found, but a film with no such start may have missed as much."], "members": [{"member": "TiO2", "note": "Some of its molecules are on no cation, and its levels depend on how those are turned, so they aren't compared.", "r²SCAN+rVV10": -1.043, "r²SCAN": -0.946, "PBEsol": -0.923, "LDA": -1.218, "one-shot HSE06": -0.8}, {"member": "SnO2", "note": "Some of its molecules are on no cation, and its levels depend on how those are turned, so they aren't compared.", "r²SCAN+rVV10": -1.464, "r²SCAN": -1.358, "PBEsol": -1.26, "LDA": -1.581, "one-shot HSE06": -1.224}, {"member": "GeO2", "note": "Some of its molecules are on no cation, and its levels depend on how those are turned, so they aren't compared.", "r²SCAN+rVV10": -1.235, "r²SCAN": -1.114, "PBEsol": -1.034, "LDA": -1.399, "one-shot HSE06": -0.949}], "agreement": {"margin": 0.03, "all methods": {"on_each_member's_sign": {"agree": 3, "disagree": 0}, "on_each_pair's_order": {"agree": 3, "disagree": 0}}, "r²SCAN against r²SCAN+rVV10": {"on_each_member's_sign": {"agree": 3, "disagree": 0}, "on_each_pair's_order": {"agree": 3, "disagree": 0}, "mean_difference": 0.108, "mean_absolute_difference_as_percent_of_the_mean_size": 8.7, "mean_absolute_difference_in_changes_between_members_as_percent_of_their_mean_size": 5.7}, "PBEsol against r²SCAN+rVV10": {"on_each_member's_sign": {"agree": 3, "disagree": 0}, "on_each_pair's_order": {"agree": 3, "disagree": 0}, "mean_difference": 0.175, "mean_absolute_difference_as_percent_of_the_mean_size": 14.0, "mean_absolute_difference_in_changes_between_members_as_percent_of_their_mean_size": 20.0}, "LDA against r²SCAN+rVV10": {"on_each_member's_sign": {"agree": 3, "disagree": 0}, "on_each_pair's_order": {"agree": 3, "disagree": 0}, "mean_difference": -0.152, "mean_absolute_difference_as_percent_of_the_mean_size": 12.2, "mean_absolute_difference_in_changes_between_members_as_percent_of_their_mean_size": 13.8}, "one-shot HSE06 against r²SCAN+rVV10": {"on_each_member's_sign": {"agree": 3, "disagree": 0}, "on_each_pair's_order": {"agree": 3, "disagree": 0}, "mean_difference": 0.256, "mean_absolute_difference_as_percent_of_the_mean_size": 20.6, "mean_absolute_difference_in_changes_between_members_as_percent_of_their_mean_size": 10.9}}}, {"quantity": "the mean surface stress, in N/m", "methods_and_checks": ["Single points, in VASP unless another code is named, on r²SCAN+rVV10 structures that the learned potential PET-MAD searched, at 0 K with static nuclei. One-shot HSE06 is HSE06's energy and levels on r²SCAN+rVV10's orbitals, without self-consistency. It hasn't been checked against measurements. A search with twice the effort, from another seed, found a lower form, by over 0.02 J/m², in 3 of 34 films with an ending or moved ions that keep their phase. The largest gain was 0.09 J/m², or 8% of their mean surface energy. The records give the forms so found, but a film with no such start may have missed as much."], "members": [{"member": "TiO2", "note": "Some of its molecules are on no cation, and its levels depend on how those are turned, so they aren't compared.", "r²SCAN+rVV10": 0.49}, {"member": "SnO2", "note": "Some of its molecules are on no cation, and its levels depend on how those are turned, so they aren't compared.", "r²SCAN+rVV10": 0.27}, {"member": "GeO2", "note": "Some of its molecules are on no cation, and its levels depend on how those are turned, so they aren't compared.", "r²SCAN+rVV10": -0.02}]}]}